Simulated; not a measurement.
{"series": "Covers on the 1.04 nm (100) film of RuAl (CsCl type) with both faces ending in Al", "what_changes": "the element on its upper face, at 5.6 atoms per nm²", "about": "These values are gathered from the members' own records, and the series may have further members that aren't given here. A pair of members is compared in the methods that have both. The methods disagree on it if two put it in opposite orders, each by more than any stated margin, and it's otherwise too close to tell if one is within that margin. Signs are counted likewise. A percentage is null where the mean size is within the margin. Agreement between methods doesn't show that they're right.", "quantities": [{"quantity": "the change in the ballistic conductance along [010], in % of the bare film's", "methods_and_checks": ["Plane-wave DFT in VASP, for perfect, free-standing cuts through the crystal, relaxed in r²SCAN, and scaled to each other method's lattice. The cover has one atom in every 2 repeats of the bare film, or 5.6 per nm². It's perfectly ordered, so it changes the bands but scatters nothing. Its atoms lie 4.2 Å apart, in rows that are 4.2 Å apart and run at 45° to [010] and 0° to [011]. Sizes are nominal. The ballistic conductance counts the open channels at 300 K, and isn't a resistivity. It hasn't been checked against measurements."], "members": [{"member": "Cl", "r²SCAN": -2.0, "PBEsol": -4.0, "RPBE": -2.0}, {"member": "F", "r²SCAN": 14.0, "PBEsol": 10.0, "RPBE": 12.0}, {"member": "H", "r²SCAN": 1.0, "PBEsol": -2.0, "RPBE": 0.0}, {"member": "N", "r²SCAN": -24.0, "PBEsol": -26.0, "RPBE": -25.0}, {"member": "O", "r²SCAN": -16.0, "PBEsol": -19.0, "RPBE": -18.0}], "agreement": {"margin": 3.0, "all methods": {"on_each_member's_sign": {"agree": 3, "disagree": 0, "too_close_to_tell": 2}, "on_each_pair's_order": {"agree": 9, "disagree": 0, "too_close_to_tell": 1}}, "PBEsol against r²SCAN": {"on_each_member's_sign": {"agree": 3, "disagree": 0, "too_close_to_tell": 2}, "on_each_pair's_order": {"agree": 9, "disagree": 0, "too_close_to_tell": 1}, "mean_difference": -2.8, "mean_absolute_difference_as_percent_of_the_mean_size": 24.6, "mean_absolute_difference_in_changes_between_members_as_percent_of_their_mean_size": 5.4}, "RPBE against r²SCAN": {"on_each_member's_sign": {"agree": 3, "disagree": 0, "too_close_to_tell": 2}, "on_each_pair's_order": {"agree": 9, "disagree": 0, "too_close_to_tell": 1}, "mean_difference": -1.2, "mean_absolute_difference_as_percent_of_the_mean_size": 10.5, "mean_absolute_difference_in_changes_between_members_as_percent_of_their_mean_size": 5.4}}}, {"quantity": "the change in the ballistic conductance along [011], in % of the bare film's", "methods_and_checks": ["Plane-wave DFT in VASP, for perfect, free-standing cuts through the crystal, relaxed in r²SCAN, and scaled to each other method's lattice. The cover has one atom in every 2 repeats of the bare film, or 5.6 per nm². It's perfectly ordered, so it changes the bands but scatters nothing. Its atoms lie 4.2 Å apart, in rows that are 4.2 Å apart and run at 45° to [010] and 0° to [011]. Sizes are nominal. The ballistic conductance counts the open channels at 300 K, and isn't a resistivity. It hasn't been checked against measurements."], "members": [{"member": "Cl", "r²SCAN": 2.0, "PBEsol": -1.0, "RPBE": 1.0}, {"member": "F", "r²SCAN": 15.0, "PBEsol": 11.0, "RPBE": 13.0}, {"member": "H", "r²SCAN": 5.0, "PBEsol": 1.0, "RPBE": 3.0}, {"member": "N", "r²SCAN": -26.0, "PBEsol": -28.0, "RPBE": -27.0}, {"member": "O", "r²SCAN": -7.0, "PBEsol": -10.0, "RPBE": -9.0}], "agreement": {"margin": 3.0, "all methods": {"on_each_member's_sign": {"agree": 3, "disagree": 0, "too_close_to_tell": 2}, "on_each_pair's_order": {"agree": 9, "disagree": 0, "too_close_to_tell": 1}}, "PBEsol against r²SCAN": {"on_each_member's_sign": {"agree": 3, "disagree": 0, "too_close_to_tell": 2}, "on_each_pair's_order": {"agree": 9, "disagree": 0, "too_close_to_tell": 1}, "mean_difference": -3.2, "mean_absolute_difference_as_percent_of_the_mean_size": 29.1, "mean_absolute_difference_in_changes_between_members_as_percent_of_their_mean_size": 5.3}, "RPBE against r²SCAN": {"on_each_member's_sign": {"agree": 3, "disagree": 0, "too_close_to_tell": 2}, "on_each_pair's_order": {"agree": 9, "disagree": 0, "too_close_to_tell": 1}, "mean_difference": -1.6, "mean_absolute_difference_as_percent_of_the_mean_size": 14.5, "mean_absolute_difference_in_changes_between_members_as_percent_of_their_mean_size": 3.2}}}]}